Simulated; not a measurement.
{"film": "amorphous In–Ga oxide (In:Ga = 3:1)", "defect": "an added O₂ molecule", "series": "O₂ molecules in amorphous In–Ga oxide (In:Ga = 3:1), from site to site", "method": "Plane-wave PAW DFT in our DFT code, at the one k-point (¼, ¼, ¼) and at the film's own fixed lattice. r²SCAN found the structures, with the middle of a smooth cutoff at 330 eV in the searches and then at 540 eV. HSE06, DD-PBE0 and HISS are single points at those structures, at 510 eV. DD-PBE0 has 1/ε∞ = 0.255 of exact exchange, by the film's calculated ε∞, and HISS is a double range-separated hybrid. An even number of electrons was relaxed without spin, and then tested for a lower magnetic state in r²SCAN, but not in the hybrids. \"HSE06, relaxed\" is no single point, but has each structure converged again in HSE06. At each charge DFT relaxed starting structures about the site. Where a first round of those gave a form of the wanted sort, with an even number of electrons, a learned potential proposed more. The lowest form of that sort was taken, which needn't be the lowest in the cell. Where hops were searched, it then settled, step by step, into any lower minimum that it reaches with its charge kept, either over less than 0.2 eV or, if that minimum is no hop away, by a way no higher than its lowest hop. The film wasn't annealed about it. The two added O stay bonded: as a molecule at 0, a superoxide at −1 and a peroxide at −2. Unlike other even forms, the molecule was relaxed with spin, as a triplet, and has to keep at least 1.4 of its spin of 2 on its own atoms. Two separate added O may lie lower, and so may the charge −4, as two oxide ions. The first starts lay within about 3.5 Å of the chosen O, and were followed wherever they relaxed to. No dispersion correction was added, which would lower a molecule's energy in the film. Its turning and rattling are treated as harmonic vibrations, which is crude in a wide void. A hop moves the defect by over 1.5 Å, or changes which anions are bonded to each other. It keeps its charge all the way, and in r²SCAN has a barrier back of at least 0.15 eV. Ways on which the charge leaves for a band weren't aimed at, and don't count. A hop may only cross the void that it's in, and leaving that can take several times as much, so the lowest doesn't show how mobile it is. It starts beside its cell's widest void, so the barriers to leaving that are probably higher than those between narrower places. Only the triplet's moves to other voids were aimed at, and at most sites only to those in which the molecule has at least 1.6 of its spin. That shuts out narrow voids, and any where it shares its spin with the film's O. A way counts if it keeps 1.4 at every minimum, though it may have less at a saddle. Splitting, or bonding to the film's O as a singlet, may be easier. A hop's barrier is r²SCAN's highest saddle over the start, with no zero-point energy or correction for images. Where it has several, those within 0.1 eV of that one were tested too, and some lower ones, as where its prefactor is large. Its rate adds the waiting time over any of them that lengthens the wait by a quarter or more in some method. An untested one may still be the slowest. A rate is along that one way, and counts no time in any minimum but the start. A hop's end may fall further. A single hop may be undone, so these aren't the activation energies of diffusion. Climbing-image nudged elastic bands (NEBs) ran towards the likeliest neighbouring minima. A saddle was sought at each hump, and any that converged was relaxed down both sides, until saddles, or NEBs with no hump, joined the two ends, or a few rounds had run. The lowest hops found are given, with each sort of end in turn. Rates are from harmonic transition-state theory with quantum modes and no thermal expansion, times Skodje and Truhlar's tunnelling factor for a parabolic barrier. A prefactor is one saddle's rate divided by exp(−barrier/kT), so it includes the zero-point energy, which the barrier leaves out. Every method's rate has r²SCAN's prefactor, in which any other mode within 15 cm⁻¹ of zero counts as 15. The modes are the whole cell's, at the lower cutoff. Structures and charges are r²SCAN's. A way that was still unjoined after a few rounds of NEBs was dropped, unless those put it under every joined hop, in which case more were run. In, Ga and Zn count as bonded to O, F or N within 2.65, 2.35 and 2.5 Å, and to Cl within 0.35 more. Two anions are bonded within 2.1 Å, or 2.3 with Cl. A metal's count of O leaves out an added O₂. Its bond to O is broken or made if it passes that length by 0.15 Å on both sides.", "film's_making": "The film is modelled by 8 cubic, periodic and stoichiometric cells of 180 atoms, with no surface and no hydrogen of their own. A learned potential cooled each from a melt, at 10 K/ps from 1,900 to 700 K, at no pressure. r²SCAN relaxed the cells to zero pressure, though a cube keeps a shear stress of about 1 GPa, and aged them: it put a vacancy (neutral, and +2) or a proton at each O, or a hydride beside each metal atom, relaxed, undid that and relaxed again, and kept any form that was over 0.04 eV lower with no O–O or metal–metal bond. A wider search can still find lower ones. A sputtered or ALD film isn't made so, and its structure may differ.", "known_errors": "At 14 sites of seven such defects in two compositions, r²SCAN's search was repeated with about twice the starts and paths. Two, of F and Cl in an O's place, found lower starts and hadn't ended. Of the others' 14 lowest barriers, eight stayed within 0.05 eV, and six fell, by 3 to 23%, so a lower hop is often missed. Converged again in cells four times as large, in r²SCAN at the lower cutoff, 13 barriers moved by 0.06 eV (root mean square; 4% of their mean), and one of them by about 20%. Another, which moves 26 atoms, didn't converge there. At the same structures, 94 r²SCAN barriers, none of them O₂'s, differed in VASP by 0.05 eV (root mean square; 4% of their mean), and the oxide ion's by 9%. Against the RPA at the same structures, 131 barriers of F, Cl, N₂ and the oxide ion differed by 8% in r²SCAN, 4% in HSE06, 5% in DD-PBE0 and 14% in HISS (root mean squares, over their mean of 1.3 eV). These defects' prefactors weren't tested, and nor was the harmonic approximation.", "lab_check": "We know of no measured barrier or rate that is surely this defect's, so these values are unchecked.", "cell": {"atoms": "In54 Ga18 O108", "side_Å": 13.26, "film's_density_g/cm³": 6.51}, "site": "cell 4, site 83, an O that was chosen beside its cell's widest void", "charges": [{"charge": "0", "start": {"it_is": "a triplet O₂ molecule", "bonds": ["O–O at 1.221 Å"], "its_anions": [{"atom": "O", "its_metals_(and_how_many_O_each_has)": "In at 2.64 Å (5 O)", "Bader_charge_e": -0.12, "spin": 0.86}, {"atom": "O", "its_metals_(and_how_many_O_each_has)": "none", "Bader_charge_e": -0.07, "spin": 0.87}]}, "other_charges'_lowest_forms,_with_electrons_at_the_conduction_edge": {"−1": {"away_Å": 0.6, "over_this_start,_with_that_move_but_no_barrier_eV": {"r²SCAN": -0.32, "HSE06": -0.51, "DD-PBE0": -0.84, "HISS": -1.03, "HSE06, relaxed": -0.56}}, "−2": {"away_Å": 2.6, "over_this_start,_with_that_move_but_no_barrier_eV": {"r²SCAN": -0.45, "HSE06": -0.7, "DD-PBE0": -1.35, "HISS": -1.59, "HSE06, relaxed": -0.75}}}, "search": "12 relaxations at neighbouring places, 6 NEBs and 7 saddles, some of which may be the same", "hops": [{"hop": "O₂ moves to another place", "its_move_Å": 5.29, "saddles_on_the_way": 2, "film's_change": {"furthest_move": "O by 5.39 Å", "move_over_0.5_Å": "4 O", "bonds_made": "1 In–O"}, "saddle": {"its_unstable_mode_moves_most": "O", "bonds": ["O–O at 1.227 Å"], "its_anions": [{"atom": "O", "its_metals_(and_how_many_O_each_has)": "In at 2.51 Å (5 O)", "Bader_charge_e": -0.11, "spin": 0.86}, {"atom": "O", "its_metals_(and_how_many_O_each_has)": "In at 2.55 Å (5 O)", "Bader_charge_e": -0.11, "spin": 0.84}], "moving_O's_metals": "In at 2.55 Å (5 O)", "atoms_within_3.5_Å_of_the_moving_O_xyz": "O 0.00 0.00 0.00; O -0.30 -1.01 0.63; O -2.19 0.76 0.24; In 0.92 -1.95 -1.35; O 2.25 -1.25 0.22; O 0.41 0.41 2.57; O -0.55 2.24 -1.64; O -1.14 -2.29 -1.26; In 2.27 0.40 1.69; Ga -2.15 1.31 -1.53; O 0.99 -0.34 -2.78; In -1.12 1.79 2.15; O 0.06 3.11 1.00; Ga -3.18 -0.85 0.58; In 1.07 1.76 -2.77; O -2.30 -1.26 2.30", "imaginary_wavenumber_cm⁻¹": 42}, "end": {"it_is": "a triplet O₂ molecule", "bonds": ["O–O at 1.231 Å"], "its_anions": [{"atom": "O", "its_metals_(and_how_many_O_each_has)": "In at 2.45 Å (4 O)", "Bader_charge_e": -0.22, "spin": 0.71}, {"atom": "O", "its_metals_(and_how_many_O_each_has)": "In at 2.51 Å (5 O)", "Bader_charge_e": -0.04, "spin": 0.91}]}, "end_over_the_start_eV": {"r²SCAN": 0.39, "HSE06": 0.46, "DD-PBE0": 0.46, "HISS": 0.5, "HSE06, relaxed": 0.44}, "barrier_eV": {"r²SCAN": 0.94, "HSE06": 0.98, "DD-PBE0": 0.98, "HISS": 1.02}, "barrier's_range_across_methods": {"eV": 0.09, "percent_of_their_mean": 9}, "zero-point_change_eV": 0.01, "rates": {"100 °C": {"prefactor_THz": 0.88, "log10_of_the_rate_per_second": {"r²SCAN": -0.7, "HSE06": -1.4, "DD-PBE0": -1.3, "HISS": -1.8}, "range_in_decades": 1.1}, "250 °C": {"prefactor_THz": 0.92, "log10_of_the_rate_per_second": {"r²SCAN": 2.9, "HSE06": 2.5, "DD-PBE0": 2.5, "HISS": 2.1}, "range_in_decades": 0.8}, "400 °C": {"prefactor_THz": 0.94, "log10_of_the_rate_per_second": {"r²SCAN": 5.0, "HSE06": 4.6, "DD-PBE0": 4.6, "HISS": 4.3}, "range_in_decades": 0.6}}, "notes": ["At the saddle, a run in relaxed HSE06 failed."]}], "notes": ["In r²SCAN, HSE06, DD-PBE0, HISS and relaxed HSE06, another charge's lowest form lies under the top of every hop that was found, so it may sooner change its charge in a film that has free electrons. Doing so in place may take more."]}], "note_on_the_runs": "A run of rough relaxations has up to four, with the time of all and the steps of the longest.", "run_times": ["rough r²SCAN relaxations of a search, in our DFT code, 3 runs (182 atoms): 1,786 to 3,140 s each on 8 vCPUs (Intel Xeon).", "rough r²SCAN bands, with their saddles and descents, in our DFT code, 6 runs (182 atoms): 2,171 to 9,744 s each on 8 vCPUs (AMD EPYC, AMD EPYC 9755, Intel Xeon).", "r²SCAN saddle search and single point, in our DFT code (182 atoms): 1,126 s on 16 vCPUs (AMD EPYC 9755).", "single points in HSE06, DD-PBE0, HISS, with the search for lower states, in our DFT code, 2 runs (182 atoms): 218 to 321 s each on one H100.", "r²SCAN relaxation and single point, in our DFT code (182 atoms): 549 s on 16 vCPUs (AMD EPYC).", "HSE06 relaxation and single point, in our DFT code (182 atoms): 120 s on one H100.", "the whole cell's rough r²SCAN force constants, by finite differences, in our DFT code, 2 runs (182 atoms): 35,861 to 36,668 s each on 8 vCPUs (Intel Xeon)."]}